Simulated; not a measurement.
{"material": "amorphous Si₇₃Sc₂₀La₇ oxynitride with 23% N", "family": "silicate, aluminate and oxynitride glasses", "design": {"Al": 0, "Mg": 0, "Sr": 0, "La": 7, "Y": 0, "Sc": 20, "Ta": 0, "Ti": 0, "nitrogen": 23}, "nominal_atomic_percent": {"Si": 27.31, "Sc": 7.48, "La": 2.62, "O": 48.19, "N": 14.39}, "method": "One small cell of this glass, which a learned potential quenched from the melt. r²SCAN in the DFT code relaxed the atoms without spin, in a cell whose volume the potential had set, and HSE06 was run on the result. A gap lies between a cell's highest filled and lowest empty levels at Γ, so tail and defect states count. The formation energy is from the elements' crystals and O₂ and N₂ molecules, with no correction. The quench is many orders of magnitude faster than any real melt's, and the glass has no hydrogen or pores, so a deposited film may be denser or lighter. This composition may crystallise, unmix or lose nitrogen when it is really melted.", "check_against_measurements": "None of these values has been checked against measurements.", "atoms_in_the_cell": {"La": 2, "N": 12, "O": 40, "Sc": 6, "Si": 23}, "shows_crystalline_order": false, "formation_energy_ev_per_atom": -2.603, "r2scan_gap_ev": 3.286, "hse06_gap_ev": 4.747, "relaxation": {"converged": true, "steps": 6, "energy_change_ev": -0.131, "largest_force_left_ev_per_angstrom": 0.051}, "structure_from_the_learned_potential": {"cubic_cell_side_angstrom": 10.333, "positions_angstrom": {"La": [[4.11, 7.336, 8.831], [7.254, 3.291, 9.539]], "N": [[9.272, 3.845, 0.789], [9.613, 10.152, 9.616], [0.41, 3.017, 6.101], [7.992, 3.681, 7.117], [3.121, 2.555, 4.935], [8.661, 1.616, 4.84], [7.167, 8.674, 9.725], [5.754, 7.833, 4.44], [6.241, 2.952, 4.638], [0.41, 1.392, 1.522], [8.693, 4.397, 4.596], [10.075, 5.993, 2.573]], "O": [[4.177, 2.972, 2.581], [10.269, 6.51, 5.379], [4.92, 3.894, 9.247], [9.805, 9.434, 4.52], [6.527, 0.335, 3.597], [1.935, 5.02, 5.26], [4.009, 6.761, 6.294], [1.802, 0.235, 4.435], [8.17, 6.257, 0.4], [6.422, 5.513, 5.845], [6.738, 7.98, 1.921], [8.66, 9.872, 1.48], [9.615, 2.246, 8.504], [0.229, 2.998, 3.325], [2.935, 5.889, 2.41], [9.342, 7.637, 7.491], [1.402, 6.779, 7.911], [1.285, 8.586, 6.167], [0.44, 6.117, 0.105], [3.108, 7.898, 0.707], [2.573, 5.081, 9.419], [4.426, 4.899, 4.182], [2.734, 2.383, 9.651], [1.002, 9.124, 1.178], [8.046, 2.25, 2.426], [5.568, 6.486, 10.333], [7.172, 1.101, 9.991], [9.316, 0.056, 7.014], [2.887, 9.979, 9.726], [6.307, 5.611, 2.67], [7.41, 9.623, 5.7], [3.932, 0.919, 7.754], [1.368, 0.741, 7.966], [3.139, 0.145, 1.986], [6.103, 7.683, 7.286], [2.834, 3.616, 7.365], [0.027, 4.646, 8.281], [4.703, 10.064, 5.368], [1.743, 7.974, 3.694], [8.135, 7.009, 4.041]], "Sc": [[1.437, 7.035, 1.861], [7.779, 8.681, 7.732], [2.243, 1.668, 2.863], [3.186, 0.697, 5.943], [4.584, 4.971, 1.995], [3.042, 6.352, 4.481]], "Si": [[4.542, 3.283, 4.193], [9.352, 5.943, 4.116], [9.62, 2.633, 1.903], [1.084, 9.127, 4.618], [2.082, 3.583, 5.907], [0.36, 7.325, 6.711], [6.742, 7.041, 3.24], [8.863, 0.061, 5.429], [3.379, 3.704, 8.895], [7.942, 10.063, 10.318], [10.161, 10.283, 0.933], [9.648, 3.469, 7.397], [5.595, 6.911, 5.939], [9.711, 3.017, 4.725], [10.101, 0.719, 8.302], [2.765, 0.972, 8.827], [6.911, 7.332, 0.422], [9.456, 5.475, 1.078], [7.281, 4.143, 5.619], [2.648, 9.426, 0.905], [7.268, 1.799, 3.8], [1.06, 5.614, 9.01], [6.039, 9.545, 4.703]]}}, "structure_relaxed_by_dft": {"cubic_cell_side_angstrom": 10.333, "positions_angstrom": {"La": [[4.195, 7.455, 8.841], [7.258, 3.318, 9.524]], "N": [[9.263, 3.846, 0.803], [9.593, 10.153, 9.604], [0.422, 3.02, 6.095], [8.0, 3.687, 7.101], [3.147, 2.543, 4.972], [8.674, 1.615, 4.821], [7.127, 8.707, 9.713], [5.768, 7.839, 4.427], [6.253, 2.953, 4.639], [0.397, 1.371, 1.519], [8.709, 4.393, 4.58], [10.079, 6.0, 2.561]], "O": [[4.203, 2.945, 2.609], [10.267, 6.51, 5.37], [4.893, 3.889, 9.292], [9.785, 9.42, 4.534], [6.529, 0.34, 3.588], [1.957, 5.02, 5.306], [4.054, 6.772, 6.306], [1.771, 0.228, 4.47], [8.174, 6.268, 0.392], [6.433, 5.508, 5.819], [6.759, 7.984, 1.907], [8.648, 9.878, 1.467], [9.616, 2.242, 8.496], [0.242, 2.991, 3.314], [2.911, 5.886, 2.449], [9.327, 7.607, 7.498], [1.397, 6.762, 7.903], [1.275, 8.58, 6.172], [0.422, 6.137, 0.091], [3.132, 7.92, 0.725], [2.55, 5.076, 9.458], [4.41, 4.881, 4.208], [2.721, 2.375, 9.651], [0.982, 9.107, 1.16], [8.047, 2.236, 2.415], [5.602, 6.516, 10.274], [7.185, 1.132, 9.981], [9.321, 0.054, 7.009], [2.872, 9.987, 9.73], [6.277, 5.611, 2.628], [7.404, 9.646, 5.711], [3.914, 0.905, 7.751], [1.366, 0.747, 7.956], [3.094, 0.159, 1.983], [6.162, 7.694, 7.258], [2.834, 3.623, 7.391], [0.033, 4.635, 8.278], [4.726, 10.057, 5.386], [1.729, 7.981, 3.691], [8.127, 6.98, 4.028]], "Sc": [[1.449, 7.022, 1.872], [7.804, 8.706, 7.734], [2.168, 1.625, 2.877], [3.199, 0.68, 5.933], [4.544, 4.938, 2.043], [3.047, 6.333, 4.508]], "Si": [[4.552, 3.265, 4.208], [9.362, 5.938, 4.1], [9.617, 2.629, 1.902], [1.057, 9.114, 4.621], [2.103, 3.573, 5.93], [0.35, 7.316, 6.716], [6.734, 7.033, 3.219], [8.86, 0.07, 5.432], [3.36, 3.71, 8.924], [7.925, 10.082, 10.317], [10.152, 10.262, 0.919], [9.654, 3.462, 7.389], [5.627, 6.908, 5.929], [9.723, 3.01, 4.714], [10.103, 0.716, 8.299], [2.755, 0.981, 8.822], [6.933, 7.353, 0.407], [9.462, 5.478, 1.069], [7.298, 4.146, 5.599], [2.62, 9.43, 0.905], [7.275, 1.801, 3.788], [1.051, 5.612, 9.015], [6.049, 9.546, 4.687]]}}, "run_times": ["a learned potential's quench at 7 K/ps in LAMMPS, 4 melts to a run, 4 runs (398 to 401 atoms): 4,602 to 4,833 s each on 4 vCPUs (AMD EPYC).", "a learned potential's quench of 6 small cells in LAMMPS (80 atoms): 231 s on 4 vCPUs (AMD EPYC).", "r²SCAN relaxation, 6 runs (80 to 83 atoms): 32 to 89 s each on 16 vCPUs (AMD EPYC, Intel Xeon).", "r²SCAN single point, 6 runs (80 to 83 atoms): 6 to 21 s each on 16 vCPUs (AMD EPYC, Intel Xeon).", "HSE06 single point, 6 runs (80 to 83 atoms): 13 to 27 s each on 16 vCPUs (AMD EPYC, Intel Xeon)."]}